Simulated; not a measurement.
{"formula": "La(CO3)(OH)", "space_group": "P2_12_12_1", "property": "phonon spectrum", "method": {"name": "harmonic phonons by finite displacements in r²SCAN", "program": "The DFT code for the forces and phonopy 4.13 for the dynamical matrices, with our own scripts for the force constants, their interpolation and the sums", "known_error": "In our tests of r²SCAN on insulators without moments, the highest optical frequency at Γ, without any longitudinal shift, was typically 1.3% from the measured one (91 crystals) and the entropy at 298 K 1.2% (62), with nine in ten within about 6 and 4%, but one soft polar mode was 30% too low. Those tests had phonopy's usual interpolation, and not this one, which hasn't been tested against measurement. It's least sure for the softest sound waves, which it can make too stiff or too soft, and so for the displacements, above all in layers, chains or molecules."}, "notes": ["The force constants are from frozen waves at 8 distinct wavevectors, on a superlattice that is at least 10 Å across.", "The LO–TO splitting is from Born charges and ε∞ found by perturbation theory with r²SCAN.", "The optical frequencies at Γ are without the shift of the longitudinal modes.", "The sums over the modes are given whether or not the crystal survives to each temperature, and leave out anharmonicity and thermal expansion.", "An instability between the calculated wavevectors could be missed, as could a weak one to a uniform strain.", "The Debye temperature is that of a Debye spectrum with the same mean frequency, and can lie far from the usual one, which rests on the sound waves.", "Wavevectors q are in the reciprocal axes of the conventional cell.", "The remaining notes are on the crystal's structure and ground state.", "The gap in r²SCAN is typically 20 to 30% too narrow, by our tests."], "structure": {"cell": {"a": 5.058, "b": 7.43, "c": 8.552}, "sites": [["La", "4a", -0.0001, 0.1047, 0.3311], ["H", "4a", 0.1351, 0.2529, 0.0246], ["C", "4a", 0.0022, 0.0542, 0.6813], ["O", "4a", -0.0003, 0.2888, 0.0992], ["O", "4a", 0.0006, 0.4571, 0.6953], ["O", "4a", 0.2157, 0.5988, 0.8856], ["O", "4a", 0.225, 0.0997, 0.6196]], "relaxed_in": "r²SCAN", "starting_structure": "a guess, made by putting other elements into another crystal's structure, and relaxing or resizing it with learned potentials"}, "values": {"has_imaginary_modes": false, "highest_frequency_cm-1": 3629, "optical_frequencies_at_gamma_cm-1": [66, 72, 84, 94, 104, 112, 116, 120, 127, 132, 139, 139, 144, 147, 147, 165, 169, 171, 173, 178, 182, 185, 187, 196, 210, 212, 213, 230, 234, 239, 242, 245, 248, 256, 263, 266, 287, 296, 303, 330, 348, 349, 353, 378, 388, 544, 544, 690, 694, 697, 709, 718, 720, 721, 723, 736, 744, 784, 785, 809, 832, 844, 852, 857, 873, 1086, 1088, 1090, 1090, 1426, 1429, 1443, 1450, 1471, 1494, 1499, 1556, 3592, 3592, 3621, 3627], "highest_longitudinal_frequency_at_gamma_cm-1": 3629, "frequencies_at_zone_boundary_cm-1": {"q = (0, 0, 1/2)": [47, 47, 48, 48, 77, 77, 91, 91, 107, 107, 122, 122, 132, 132, 145, 145, 155, 155, 167, 167, 175, 175, 178, 178, 184, 184, 213, 213, 225, 225, 233, 233, 249, 249, 252, 252, 258, 258, 275, 275, 300, 300, 348, 348, 355, 355, 390, 390, 544, 544, 694, 694, 703, 703, 719, 719, 723, 723, 741, 741, 785, 785, 825, 825, 846, 846, 867, 867, 1088, 1088, 1089, 1089, 1427, 1427, 1446, 1446, 1484, 1484, 1552, 1552, 3592, 3592, 3628, 3628], "q = (0, 1/2, 0)": [55, 55, 58, 58, 82, 82, 93, 93, 108, 108, 126, 126, 131, 131, 146, 146, 155, 155, 161, 161, 173, 173, 181, 181, 182, 182, 197, 197, 231, 231, 236, 236, 238, 238, 244, 244, 264, 264, 270, 270, 324, 324, 348, 348, 367, 367, 389, 389, 544, 544, 692, 692, 703, 703, 720, 720, 721, 721, 745, 745, 785, 785, 818, 818, 852, 852, 868, 868, 1088, 1088, 1090, 1090, 1426, 1426, 1447, 1447, 1487, 1487, 1540, 1540, 3592, 3592, 3624, 3624], "q = (0, 1/2, 1/2)": [62, 62, 62, 62, 81, 81, 89, 89, 109, 109, 124, 124, 130, 130, 142, 142, 153, 153, 158, 158, 174, 174, 178, 178, 181, 181, 205, 205, 227, 227, 239, 239, 241, 241, 250, 250, 263, 263, 266, 266, 327, 327, 351, 351, 372, 372, 373, 373, 544, 544, 696, 696, 700, 700, 719, 719, 721, 721, 741, 741, 785, 785, 819, 819, 850, 850, 868, 868, 1088, 1088, 1089, 1089, 1427, 1427, 1447, 1447, 1497, 1497, 1537, 1537, 3592, 3592, 3625, 3625], "q = (1/2, 0, 1/2)": [75, 75, 76, 76, 98, 98, 110, 110, 120, 120, 129, 129, 136, 136, 142, 142, 160, 160, 169, 169, 190, 190, 194, 194, 206, 206, 212, 212, 228, 228, 229, 229, 250, 250, 260, 260, 276, 276, 286, 286, 300, 300, 340, 340, 356, 356, 384, 384, 655, 655, 658, 658, 691, 691, 695, 695, 735, 735, 738, 738, 797, 797, 804, 804, 848, 848, 858, 858, 1083, 1083, 1084, 1084, 1456, 1456, 1467, 1467, 1474, 1474, 1530, 1530, 3609, 3609, 3613, 3613], "q = (1/2, 0, 0)": [76, 76, 85, 85, 86, 86, 111, 111, 124, 124, 127, 127, 137, 137, 143, 143, 158, 158, 174, 174, 190, 190, 192, 192, 206, 206, 214, 214, 225, 225, 230, 230, 250, 250, 262, 262, 275, 275, 288, 288, 301, 301, 338, 338, 356, 356, 381, 381, 654, 654, 661, 661, 691, 691, 696, 696, 735, 735, 738, 738, 797, 797, 803, 803, 848, 848, 857, 857, 1083, 1083, 1084, 1084, 1450, 1450, 1469, 1469, 1501, 1501, 1509, 1509, 3609, 3609, 3613, 3613], "q = (1/2, 1/2, 0)": [80, 80, 80, 80, 109, 109, 114, 114, 117, 117, 119, 119, 140, 140, 144, 144, 167, 167, 173, 173, 179, 179, 185, 185, 207, 207, 213, 213, 222, 222, 226, 226, 260, 260, 262, 262, 275, 275, 277, 277, 332, 332, 334, 334, 362, 362, 364, 364, 656, 656, 657, 657, 694, 694, 694, 694, 737, 737, 737, 737, 799, 799, 800, 800, 853, 853, 854, 854, 1084, 1084, 1084, 1084, 1460, 1460, 1469, 1469, 1492, 1492, 1499, 1499, 3610, 3610, 3610, 3610], "q = (1/2, 1/2, 1/2)": [82, 82, 82, 82, 108, 108, 108, 108, 116, 116, 116, 116, 143, 143, 143, 143, 171, 171, 171, 171, 181, 181, 181, 181, 209, 209, 209, 209, 224, 224, 224, 224, 260, 260, 260, 260, 277, 277, 277, 277, 333, 333, 333, 333, 364, 364, 364, 364, 656, 656, 656, 656, 693, 693, 693, 693, 737, 737, 737, 737, 799, 799, 799, 799, 853, 853, 853, 853, 1084, 1084, 1084, 1084, 1458, 1458, 1458, 1458, 1501, 1501, 1501, 1501, 3610, 3610, 3610, 3610]}, "dispersion_cm-1": {"(ζ, 0, 0)": {"ζ = 0": [0, 0, 0, 66, 72, 84, 94, 104, 112, 116, 120, 129, 133, 139, 144, 144, 147, 147, 165, 169, 171, 178, 181, 182, 187, 188, 196, 210, 212, 213, 230, 238, 241, 245, 248, 251, 263, 266, 287, 296, 303, 316, 330, 348, 349, 364, 379, 388, 544, 563, 690, 694, 697, 709, 718, 721, 723, 728, 736, 744, 784, 787, 809, 832, 844, 852, 857, 873, 1086, 1088, 1090, 1090, 1426, 1443, 1449, 1471, 1494, 1499, 1522, 1556, 3592, 3600, 3621, 3627], "ζ = 1/4*": [46, 46, 72, 83, 90, 103, 109, 111, 111, 116, 125, 127, 134, 137, 141, 148, 156, 157, 165, 166, 178, 181, 190, 194, 196, 201, 206, 208, 214, 217, 226, 240, 248, 250, 250, 254, 268, 271, 282, 297, 303, 307, 332, 346, 350, 360, 378, 384, 580, 593, 689, 695, 695, 701, 716, 718, 729, 730, 732, 732, 788, 791, 805, 821, 845, 853, 853, 866, 1085, 1085, 1087, 1088, 1436, 1454, 1468, 1468, 1484, 1496, 1518, 1537, 3598, 3603, 3617, 3622], "ζ = 1/2": [76, 76, 85, 85, 86, 86, 111, 111, 124, 124, 127, 127, 137, 137, 143, 143, 158, 158, 174, 174, 190, 190, 192, 192, 206, 206, 214, 214, 225, 225, 230, 230, 250, 250, 262, 262, 275, 275, 288, 288, 301, 301, 338, 338, 356, 356, 381, 381, 654, 654, 661, 661, 691, 691, 696, 696, 735, 735, 738, 738, 797, 797, 803, 803, 848, 848, 857, 857, 1083, 1083, 1084, 1084, 1450, 1450, 1469, 1469, 1501, 1501, 1509, 1509, 3609, 3609, 3613, 3613]}, "(0, ζ, 0)": {"ζ = 0": [0, 0, 0, 66, 72, 84, 95, 104, 112, 118, 120, 127, 133, 139, 139, 144, 147, 153, 165, 169, 173, 178, 182, 185, 187, 196, 210, 210, 212, 213, 230, 234, 239, 242, 248, 251, 256, 263, 266, 287, 303, 330, 343, 349, 353, 378, 388, 393, 544, 544, 690, 694, 697, 709, 718, 720, 721, 723, 744, 745, 784, 785, 809, 844, 847, 852, 858, 873, 1087, 1088, 1090, 1090, 1426, 1429, 1443, 1450, 1471, 1499, 1526, 1556, 3592, 3592, 3621, 3628], "ζ = 1/4*": [29, 31, 55, 73, 76, 80, 88, 92, 106, 121, 124, 127, 131, 136, 142, 147, 150, 155, 164, 170, 170, 176, 180, 182, 184, 189, 197, 204, 223, 226, 233, 233, 239, 242, 247, 248, 259, 263, 266, 281, 313, 329, 343, 353, 354, 375, 387, 392, 544, 544, 691, 693, 699, 708, 719, 720, 721, 723, 744, 745, 785, 785, 811, 831, 851, 852, 862, 872, 1087, 1088, 1090, 1090, 1426, 1428, 1445, 1449, 1476, 1496, 1530, 1551, 3592, 3592, 3622, 3627], "ζ = 1/2": [55, 55, 58, 58, 82, 82, 93, 93, 108, 108, 126, 126, 131, 131, 146, 146, 155, 155, 161, 161, 173, 173, 181, 181, 182, 182, 197, 197, 231, 231, 236, 236, 238, 238, 244, 244, 264, 264, 270, 270, 324, 324, 348, 348, 367, 367, 389, 389, 544, 544, 692, 692, 703, 703, 720, 720, 721, 721, 745, 745, 785, 785, 818, 818, 852, 852, 868, 868, 1088, 1088, 1090, 1090, 1426, 1426, 1447, 1447, 1487, 1487, 1540, 1540, 3592, 3592, 3624, 3624]}, "(0, 0, ζ)": {"ζ = 0": [0, 0, 0, 66, 73, 84, 94, 104, 113, 116, 120, 127, 133, 139, 139, 144, 147, 159, 169, 170, 171, 173, 182, 185, 187, 188, 202, 212, 213, 230, 234, 239, 241, 245, 247, 256, 257, 266, 266, 287, 296, 303, 348, 349, 351, 353, 378, 407, 544, 544, 694, 695, 697, 709, 718, 720, 721, 723, 736, 748, 784, 785, 820, 832, 844, 852, 857, 873, 1086, 1088, 1090, 1090, 1426, 1429, 1443, 1449, 1471, 1494, 1549, 1556, 3592, 3592, 3627, 3629], "ζ = 1/4*": [25, 26, 41, 62, 65, 87, 93, 102, 104, 116, 118, 124, 133, 136, 144, 146, 147, 159, 168, 170, 171, 175, 180, 181, 185, 185, 210, 213, 216, 230, 232, 237, 244, 247, 249, 256, 257, 261, 269, 283, 297, 302, 348, 348, 353, 355, 381, 402, 544, 544, 693, 696, 698, 707, 718, 719, 721, 723, 738, 746, 784, 785, 821, 829, 845, 849, 862, 871, 1087, 1089, 1089, 1090, 1427, 1428, 1444, 1449, 1475, 1492, 1550, 1555, 3592, 3592, 3627, 3629], "ζ = 1/2": [47, 47, 48, 48, 77, 77, 91, 91, 107, 107, 122, 122, 132, 132, 145, 145, 155, 155, 167, 167, 175, 175, 178, 178, 184, 184, 213, 213, 225, 225, 233, 233, 249, 249, 252, 252, 258, 258, 275, 275, 300, 300, 348, 348, 355, 355, 390, 390, 544, 544, 694, 694, 703, 703, 719, 719, 723, 723, 741, 741, 785, 785, 825, 825, 846, 846, 867, 867, 1088, 1088, 1089, 1089, 1427, 1427, 1446, 1446, 1484, 1484, 1552, 1552, 3592, 3592, 3628, 3628]}}, "density_of_states": {"bin_width_cm-1": 200, "percent_of_modes": [30, 27, 2, 15, 7, 5, 0, 10, 0, 0, 0, 0, 0, 0, 0, 0, 0, 1, 4]}, "mean_frequency_cm-1": 658, "mean_frequency_by_element_cm-1": {"La": 133, "H": 1604, "C": 1012, "O": 464}, "debye_temperature_of_the_mean_frequency_K": 1261, "widest_gap_cm-1": 2036, "branch_groups": [{"branches": 48, "range_cm-1": [0, 407], "kinetic_energy_percent": {"O": 68, "La": 25}}, {"branches": 12, "range_cm-1": [544, 747], "kinetic_energy_percent": {"O": 65, "H": 30}}, {"branches": 8, "range_cm-1": [784, 873], "kinetic_energy_percent": {"H": 48, "C": 39, "O": 14}}, {"branches": 4, "range_cm-1": [1083, 1090], "kinetic_energy_percent": {"O": 100}}, {"branches": 8, "range_cm-1": [1426, 1556], "kinetic_energy_percent": {"C": 73, "O": 27}}, {"branches": 4, "range_cm-1": [3592, 3629], "kinetic_energy_percent": {"H": 94}}], "zero_point_energy_meV_per_atom": 122.3, "vibrational_free_energy_meV_per_atom": {"50 K": 122, "100 K": 120, "200 K": 111, "298 K": 96, "600 K": 20, "1000 K": -130}, "vibrational_entropy_J_per_K_mol_atoms": {"50 K": 1.3, "100 K": 5.0, "200 K": 12.1, "298 K": 17.7, "600 K": 30.3, "1000 K": 41.2}, "isochoric_heat_capacity_J_per_K_mol_atoms": {"50 K": 3.1, "100 K": 7.7, "200 K": 12.7, "298 K": 15.5, "600 K": 20.1, "1000 K": 22.3}, "isochoric_specific_heat_at_298_K_J_per_g_K": 0.504, "mean_on_site_force_constant_N_per_m": {"La": 194, "H": 263, "C": 906, "O": 376}, "rms_displacement_along_one_axis_at_298_K_Å": {"La": 0.079, "H": 0.184, "C": 0.086, "O": 0.109}, "rms_displacement_along_one_axis_at_0_K_Å": {"La": 0.034, "H": 0.147, "C": 0.052, "O": 0.064}, "rms_displacement_by_axis_at_298_K_Å": {"La": {"a": 0.073, "b": 0.077, "c": 0.085}, "H": {"a": 0.218, "b": 0.177, "c": 0.151}, "C": {"a": 0.074, "b": 0.09, "c": 0.092}, "O": {"a": 0.105, "b": 0.114, "c": 0.107}}}, "ground_state": {"method": "r²SCAN", "program": "dft", "energy_above_hull_meV_per_atom": 0, "magnetic_order": "none"}, "notes_on_the_results": {"notes": ["For the interpolation, each force constant, apart from the dipoles' part, which is summed by Ewald's method, is shared among its pair's periodic images, with weights that fall as the seventh power of their distance, and the shares are then adjusted to meet Born and Huang's conditions of rotational invariance and zero stress. That leaves the modes at the superlattice's own wavevectors as they were calculated.", "The zone's boundary is listed only where a wave doubles the cell. The softest mode there has 67% of its kinetic energy on La and 28% on O, and moves the atoms mostly along b. O moves furthest.", "The dispersion's lines are in the reciprocal axes of the conventional cell, and run from Γ up to the wave that doubles the primitive cell. A point with * is interpolated, which is least sure for the lowest branches, and can make a real mode imaginary, or an imaginary one real. At ζ = 0 the longitudinal modes have their shift for that direction."]}, "run_times": {"this_property": ["r²SCAN single point, 43 runs (28 atoms, 32 k-points): 29 to 48 s each on 4 vCPUs (Intel Xeon), summing to 28 min.", "r²SCAN single point, 147 runs (56 atoms, 16 k-points): 13 to 53 s each on 16 vCPUs (Intel Xeon), summing to 53 min.", "r²SCAN DFPT permittivity and Born charges with their ground state (28 atoms, 45 k-points, further k-points of its own for the field's response): 37 s on 16 vCPUs (Intel Xeon).", "phonopy, phonon spectrum and thermal properties from given force constants (28 atoms): 11 s on 4 vCPUs (Intel Xeon).", "phonopy, phonon spectrum and thermal properties from given force constants (28 atoms): 53 s on 1 vCPU (Intel Xeon).", "phonopy, phonon density of states from given force constants (28 atoms): 13 s on 1 vCPU (Intel Xeon).", "phonopy, phonon dispersion from given force constants (28 atoms): 1 s on 1 vCPU (Intel Xeon).", "Together these used 16 vCPU-hours."]}}